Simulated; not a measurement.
{"material": "R-3m PdCoO₂(0001) on F-43m ZnS(111)A", "family": "metals on semiconductors and insulators", "design": {"substrate": "ZnS", "film": "PdCoO2", "fit": 1}, "method": "One abrupt interface between two stoichiometric slabs in vacuum, at 0 K, with the film strained to the substrate. Indices are on the axes of each space group's standard setting. Each crystal was relaxed beforehand in r²SCAN+rVV10 in VASP. The learned potential PET-MAD ranked its faces and endings, and with D3 chose the arrangement, and but for magnetic metals and some other magnets set the film's thinning and inner displacements and each slab's far face, which DFT holds as they are. r²SCAN+rVV10 in our DFT code (PAW, 480 eV, dipole correction) relaxed up to 6 Å on each side of the interface, and the same atoms of each slab alone, for up to three pairs of endings. The values are those of the pair with the highest work of separation less the cost of its two cuts, which is the potential's less what the bare slabs gain in DFT. Band edges are those of the unstrained bulk crystals in HSE06, plus any spin–orbit shift from r²SCAN in VASP, lined up by the atoms' potentials in each slab's middle, and followed to the interface along any field there.", "check_against_measurements": {"summary": "The barriers were compared with published measurements on 249 pairs, whatever face was measured and with a pair's two barriers related by its measured gap, and were 0.45 eV off for electrons and 0.53 for holes (root mean square), with the largest misses on wide gaps. Their differences between two substrates under one metal beat predicting none, though for electrons only narrowly without the gaps of over 5 eV, but those between two metals on one substrate didn't: they were 0.44 eV off against 0.38, though 70% of those measured at 0.2 eV or more had the right sign. The works were compared with those of 62 pairs, mostly from liquid drops on ceramics or glass and then raised by 28% (the median by which the solid metals' calculated surface energies exceed their liquids' measured surface tensions), and were 0.76 J/m² too high on average, most of all on nitrides, SiC and diamond, and their differences were worse than predicting none (1.04 against 0.54 J/m²). The dipole is unchecked. Where two metals' barriers were calculated to differ by 0.65 eV or more, the measured difference was typically a third of that, so a ranking of metals is the calculation's, and may not hold in real contacts. The 25 electron barriers that were calculated at 0.6 eV or less, with 1.5 eV or more for holes, were 0.5 eV too low on average. About a fifth of the library was added after this comparison: most of its magnets, ordered alloys and semimetals, every crystal of over 24 atoms, and those with Pr, Nd or a noble gas. Eleven electron barriers with those metals, seven of them Cr's, were then 0.77 eV off, or 0.43 without Cr on BN, which was 2.2 eV too low. Three more were stopped unfinished.", "properties": {"electron barrier": {"bar": "missed, with an error in a change of substrate of 0.63 eV, against a bar of 0.40 and 1.31 for predicting no change", "least_change_taken_as_resolved": "0.65 eV"}, "hole barrier": {"bar": "missed, with an error in a change of substrate of 0.80 eV, against a bar of 0.40 and 1.71 for predicting no change", "least_change_taken_as_resolved": "0.8 eV"}}, "failed": {"a barrier's change between two metals on one substrate": "an error of 0.44 eV, against a bar of 0.40 and 0.38 for predicting no change", "work of separation": "an error in a change of 1.04 J/m², against a bar of 0.45 and 0.54 for predicting no change"}}, "known_limit": "Against measurements of liquid metals on crystals with a gap, this method's works of separation did worse than predicting no change. They are those of ideal, clean faces, and can be many times the measured ones, above all on diamond, SiC and nitrides. Our DFT code often warns that a k-mesh, which is shifted off Γ, lacks the crystal's symmetry. For 107 bulk crystals with that warning, the HSE06 gaps were within 0.1 eV of VASP's. Its effect on the slabs is untested.", "warnings": ["Nothing tests how far the two crystals would react in time, or whether this interface could be grown. Other faces, endings or oxygen contents can give very different values."], "caution": "Some of these results are doubtful; see the notes after them.", "substrate": {"formula": "ZnS", "space_group": "F-43m", "lattice_lengths_A": [5.37, 5.37, 5.37], "face": "(111)A", "cells_in_the_ending": 4, "outer_planes_before_relaxing": "Zn₃, S₄ at 0.8 Å", "on_the_relaxed_bare_face": "each element's outermost atom lies at a depth of 0.0 Å for Zn and 0.1 Å for S", "hse06_gap_eV": 3.4, "r2scan_rvv10_gap_without_spin_orbit_coupling_eV": 2.7, "spin_orbit_coupling_included": true, "bare_ionisation_energy_eV": 5.96, "bare_electron_affinity_eV": 2.56}, "film": {"formula": "PdCoO2", "space_group": "R-3m", "lattice_lengths_A": [2.817, 2.817, 17.74], "face": "(0001)", "cells_in_the_ending": 1, "outer_planes_before_relaxing": "Pd, O at 2.0 Å, Co at 3.0 Å", "on_the_relaxed_bare_face": "each element's outermost atom lies at a depth of 0.0 Å for Pd, 2.0 Å for O and 3.0 Å for Co", "note": "The lattice lengths are the unstrained crystal's, and the bare levels the strained film's.", "bare_work_function_eV": 4.39}, "fit": "7 cells of PdCoO₂(0001) on 4 of ZnS(111)A, with [5-4-10] along [10-1], in 50.0 Å² and 120 atoms; the film is strained by +1.9% and +1.9% in the plane and −0.5% along its normal", "values": {"electron_barrier_eV": 0.97, "hole_barrier_eV": 2.44, "work_of_separation_J_per_m2": 2.19, "shortest_distance_across_A": 2.39, "interface_dipole_eV": 0.86}, "standard_errors": {}, "definitions": {"electron_barrier_eV": "The substrate's conduction edge less the Fermi level.", "hole_barrier_eV": "The Fermi level less the substrate's valence edge.", "work_of_separation_J_per_m2": "The energy to part the interface into two relaxed slabs, with the film still strained.", "shortest_distance_across_A": "The shortest distance between an atom of the substrate and one of the film.", "interface_dipole_eV": "How far joining raises the film's levels against the substrate's, from where a common vacuum level puts them."}, "search": ["the learned potential PET-MAD, with D3's dispersion, relaxed 64 placings of 4 pairs of endings, and has a work of separation of 2.19 J/m² for this one", "ZnS(111)A is made neutral by a partly filled outer plane, and ends, before relaxing and in 4 cells of its face, in Zn₃, S₄ at 0.8 Å", "PdCoO₂ ends, before relaxing and in one cell of its face, in Pd, O at 2.0 Å, Co at 3.0 Å"], "other_endings": ["in the same DFT with ZnS ending in S, Zn₄ at 2.3 Å, which ranks 0.29 J/m² behind: electron barrier 1.72 eV, hole barrier 1.68 eV, dipole −0.86 eV and work of separation 2.08 J/m², with a bare ionisation energy of 6.93 eV for ZnS and Pd–S nearest across (its joined cell's furthest atom, of S, moved 2.32 Å; less sure, for a rearranged joined cell and a rearranged bare slab)", "in the same DFT with ZnS ending in S, Zn₄ at 2.3 Å and PdCoO₂ ending in O, Co at 1.0 Å, O at 1.9 Å, which ranks 0.75 J/m² behind: electron barrier 1.77 eV, hole barrier 1.63 eV, dipole +2.57 eV and work of separation 1.65 J/m², with a bare ionisation energy of 6.93 eV for ZnS, a bare work function of 7.87 eV for PdCoO₂ and O–Zn nearest across (its joined cell's furthest atom, of S, moved 2.92 Å; less sure, for a rearranged joined cell and a rearranged bare slab)"], "bonding": "shortest distance across 2.39 Å (Pd–S, the film's atom first); contacts within 1.17 times their covalent radii and 0.7 Å of both atoms' shortest: Pd–S 12.0 per nm² at 2.39–2.67 Å, Pd–Zn 18.0 per nm² at 2.42–2.75 Å", "structure": {"cell_A": [[7.595, 0.0, 0.0], [-3.798, 6.577, 0.0], [0.0, 0.0, 48.0]], "symbols": "Zn S S S S Zn Zn Zn Zn S S S S Zn Zn Zn Zn S S S S Zn Zn Zn Zn S S S S Zn Zn Zn Zn S S S S Zn Zn Zn Zn S S S S Zn Zn Zn Zn S S S S Zn Zn Zn Zn S S S S Zn Zn Zn O Co O Pd O Co O Pd O Co O Pd O Co O Pd O Co O Pd O Co O Pd O Co O Pd O Co O Pd O Co O Pd O Co O Pd O Co O Pd O Co O Pd O Co O Pd O Co O Pd", "substrate_atoms": 64, "positions_from_the_learned_potential_A": [[-0.0, 6.57, 6.75], [0.0, 4.47, 7.58], [1.97, 1.06, 7.57], [3.8, 4.39, 7.48], [5.62, 1.06, 7.56], [2.04, 5.41, 8.47], [3.8, 2.35, 8.46], [-2.04, 5.41, 8.47], [-0.0, 2.19, 8.15], [1.91, 5.48, 10.76], [3.8, 2.2, 10.76], [-1.9, 5.48, 10.77], [-0.0, 2.19, 10.56], [0.0, 0.03, 11.48], [-1.87, 3.27, 11.48], [3.8, 0.0, 11.48], [1.87, 3.28, 11.48], [-0.0, 0.0, 13.8], [-1.9, 3.29, 13.8], [3.8, 0.0, 13.8], [1.9, 3.29, 13.8], [1.9, 1.1, 14.58], [-0.0, 4.38, 14.58], [5.7, 1.1, 14.58], [3.8, 4.38, 14.58], [1.9, 1.1, 16.9], [-0.0, 4.38, 16.9], [5.7, 1.1, 16.9], [3.8, 4.38, 16.9], [3.8, 2.19, 17.68], [1.9, 5.48, 17.68], [-0.0, 2.19, 17.68], [-1.9, 5.48, 17.68], [3.8, 2.19, 20.0], [1.9, 5.48, 20.0], [-0.0, 2.19, 20.0], [-1.9, 5.48, 20.0], [-1.9, 3.29, 20.78], [-0.0, 0.0, 20.78], [1.9, 3.29, 20.78], [3.8, 0.0, 20.78], [-1.9, 3.29, 23.11], [-0.0, 0.0, 23.11], [1.9, 3.29, 23.11], [3.8, 0.0, 23.11], [-0.0, 4.38, 23.88], [1.9, 1.1, 23.88], [3.8, 4.38, 23.88], [5.7, 1.1, 23.88], [0.02, 4.41, 26.25], [1.91, 1.04, 26.21], [3.79, 4.41, 26.22], [5.67, 1.12, 26.22], [1.92, 5.52, 27.01], [3.75, 2.22, 26.91], [-1.91, 5.44, 27.05], [0.01, 2.19, 26.87], [2.08, 5.58, 29.39], [3.74, 2.26, 29.3], [-1.94, 5.4, 29.41], [0.09, 1.79, 29.18], [-1.71, 3.03, 29.59], [0.02, 6.55, 29.67], [1.57, 3.4, 29.62], [-0.36, 3.84, 41.25], [0.18, 2.28, 40.41], [0.72, 0.71, 39.44], [0.72, 0.71, 37.48], [0.73, 0.71, 35.48], [-0.36, 3.84, 34.55], [0.18, 2.28, 33.59], [0.14, 2.21, 31.54], [-2.53, 5.72, 41.25], [-1.99, 4.16, 40.41], [-1.45, 2.59, 39.44], [-1.45, 2.59, 37.48], [-1.44, 2.58, 35.48], [-2.53, 5.72, 34.55], [-1.98, 4.14, 33.62], [-1.96, 4.37, 31.61], [4.52, 2.91, 41.25], [5.06, 1.34, 40.41], [1.81, 6.35, 39.44], [1.81, 6.35, 37.48], [1.82, 6.34, 35.47], [4.53, 2.9, 34.55], [5.08, 1.33, 33.63], [5.06, 1.34, 31.57], [6.69, 1.03, 41.25], [3.44, 6.04, 40.41], [3.98, 4.47, 39.44], [3.98, 4.47, 37.48], [3.98, 4.47, 35.47], [6.7, 1.02, 34.54], [3.44, 6.04, 33.59], [3.3, 5.99, 31.54], [2.35, 4.78, 41.25], [2.89, 3.22, 40.41], [3.44, 1.65, 39.44], [3.44, 1.65, 37.48], [3.44, 1.65, 35.48], [2.35, 4.78, 34.53], [2.9, 3.21, 33.61], [3.08, 3.06, 31.57], [1.81, 1.97, 41.25], [2.35, 0.4, 40.41], [-0.9, 5.41, 39.44], [-0.9, 5.41, 37.48], [-0.9, 5.41, 35.48], [1.81, 1.97, 34.54], [2.35, 0.41, 33.63], [2.2, 0.38, 31.59], [3.98, 0.09, 41.25], [0.72, 5.1, 40.41], [1.27, 3.53, 39.44], [1.27, 3.53, 37.48], [1.27, 3.53, 35.48], [3.98, 0.08, 34.55], [0.71, 5.08, 33.62], [0.85, 5.04, 31.57]], "relaxed_positions_A": [[-0.0, 6.57, 6.75], [0.0, 4.47, 7.58], [1.97, 1.06, 7.57], [3.8, 4.39, 7.48], [5.62, 1.06, 7.56], [2.04, 5.41, 8.47], [3.8, 2.35, 8.46], [-2.04, 5.41, 8.47], [-0.0, 2.19, 8.15], [1.91, 5.48, 10.76], [3.8, 2.2, 10.76], [-1.9, 5.48, 10.77], [-0.0, 2.19, 10.56], [0.0, 0.03, 11.48], [-1.87, 3.27, 11.48], [3.8, 0.0, 11.48], [1.87, 3.28, 11.48], [0.0, 0.0, 13.8], [-1.9, 3.29, 13.8], [3.8, 0.0, 13.8], [1.9, 3.29, 13.8], [1.9, 1.1, 14.58], [0.0, 4.38, 14.58], [5.7, 1.1, 14.58], [3.8, 4.38, 14.58], [1.9, 1.1, 16.9], [0.0, 4.38, 16.9], [5.7, 1.1, 16.9], [3.8, 4.38, 16.9], [3.8, 2.19, 17.68], [1.9, 5.48, 17.68], [0.0, 2.19, 17.68], [-1.9, 5.48, 17.68], [3.8, 2.19, 20.0], [1.9, 5.48, 20.0], [0.0, 2.19, 20.0], [-1.9, 5.48, 20.0], [-1.9, 3.29, 20.78], [0.0, 0.0, 20.78], [1.9, 3.29, 20.78], [3.8, 0.0, 20.78], [-1.9, 3.29, 23.11], [0.0, 0.0, 23.11], [1.9, 3.29, 23.11], [3.8, 0.0, 23.11], [0.0, 4.38, 23.88], [1.9, 1.1, 23.88], [3.8, 4.38, 23.88], [5.7, 1.1, 23.88], [0.02, 4.43, 26.23], [1.89, 1.05, 26.19], [3.79, 4.43, 26.2], [5.67, 1.12, 26.2], [1.92, 5.53, 27.05], [3.74, 2.23, 26.89], [-1.91, 5.45, 27.09], [0.01, 2.22, 26.88], [2.06, 5.59, 29.42], [3.68, 2.29, 29.24], [-1.95, 5.41, 29.44], [0.08, 1.77, 29.17], [-1.76, 2.95, 29.66], [-0.0, 6.6, 29.71], [1.55, 3.39, 29.69], [-0.36, 3.84, 41.25], [0.19, 2.28, 40.41], [0.73, 0.71, 39.44], [0.73, 0.71, 37.48], [0.73, 0.71, 35.48], [-0.35, 3.84, 34.55], [0.18, 2.28, 33.58], [0.12, 2.2, 31.52], [-2.53, 5.72, 41.25], [-1.98, 4.16, 40.41], [-1.44, 2.59, 39.44], [-1.44, 2.59, 37.48], [-1.44, 2.58, 35.49], [-2.52, 5.72, 34.55], [-1.98, 4.14, 33.62], [-1.93, 4.38, 31.61], [4.53, 2.9, 41.25], [5.07, 1.34, 40.41], [1.81, 6.35, 39.44], [1.82, 6.35, 37.48], [1.82, 6.34, 35.48], [4.53, 2.89, 34.55], [5.07, 1.33, 33.64], [5.13, 1.25, 31.55], [6.7, 1.03, 41.25], [3.44, 6.04, 40.41], [3.98, 4.47, 39.44], [3.99, 4.47, 37.48], [3.98, 4.47, 35.48], [6.7, 1.02, 34.54], [3.45, 6.03, 33.58], [3.31, 5.95, 31.54], [2.36, 4.78, 41.25], [2.9, 3.22, 40.41], [3.44, 1.65, 39.44], [3.44, 1.65, 37.48], [3.44, 1.65, 35.49], [2.36, 4.78, 34.53], [2.91, 3.21, 33.59], [3.14, 3.01, 31.54], [1.81, 1.96, 41.25], [2.36, 0.4, 40.41], [-0.9, 5.41, 39.44], [-0.9, 5.41, 37.48], [-0.9, 5.4, 35.49], [1.82, 1.96, 34.54], [2.36, 0.41, 33.62], [2.17, 0.4, 31.58], [3.98, 0.09, 41.25], [0.73, 5.1, 40.41], [1.27, 3.53, 39.44], [1.27, 3.53, 37.48], [1.28, 3.53, 35.48], [3.99, 0.08, 34.55], [0.72, 5.08, 33.61], [0.83, 5.03, 31.56]], "largest_force_eV_per_A": 0.04}, "notes_on_the_results": {"warnings": ["ZnS's bare levels, and so the dipole, are those of its partly filled plane, and may be far from a real surface's. So may the line-up, where the crystals hardly bond."]}, "run_times": ["structure search with the learned potential PET-MAD and D3 (120 atoms): 295 s on 16 vCPUs (AMD EPYC).", "r²SCAN+rVV10 potentials and edges of a bulk crystal in our DFT code (2 atoms): 4 s on 16 vCPUs (AMD EPYC).", "HSE06 band edges of a bulk crystal in our DFT code (2 atoms): 9 s on 16 vCPUs (Intel Xeon).", "r²SCAN+rVV10 relaxation of a slab in our DFT code, 7 runs (56 to 120 atoms): 64 to 2,717 s each on 16 vCPUs (AMD EPYC).", "r²SCAN+rVV10 single point of a slab in our DFT code, 3 runs (120 atoms): 213 to 333 s each on 60 vCPUs (AMD EPYC, Intel Xeon).", "r²SCAN+rVV10 single point of a slab in our DFT code, 4 runs (56 to 64 atoms): 73 to 223 s each on 16 vCPUs (AMD EPYC, Intel Xeon)."]}